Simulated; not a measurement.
{"series": "Adsorption of the compounds MCl4 on bare monoclinic HfO₂(001), beyond DFT", "what_changes": "the central atom M", "about": "These values are gathered from the members' own records, and the series may have further members that aren't given here. A pair of members is compared in the methods that have both. The methods disagree on it if two put it in opposite orders, each by more than any stated margin, and it's otherwise too close to tell if one is within that margin. Signs are counted likewise. A percentage is null where the mean size is within the margin. Agreement between methods doesn't show that they're right.", "quantities": [{"quantity": "adsorption energy, in eV", "methods_and_checks": ["Plane-wave PAW DFT, with one adsorbate in a periodic slab's cell. A learned potential proposed the poses, r²SCAN+rVV10 relaxed the best, and the other functionals took its lowest structure, which they relaxed again on metals and left as it was elsewhere, so another form may be lower in them. Each value is for the lowest structure found in which the adsorbate stays whole, counted from the clean slab and the free adsorbate, and is negative for binding. A member that reacted in every start, or in effect in its lowest structure, is missing. Reactions weren't searched for and no barrier was calculated, so a member with no remark on a lower product may be only metastable too. Members can also differ in their cell, as each one's coverage shows, and unlike surfaces in their slab's thickness and in how fully they're ended. The methods beyond DFT are single points on r²SCAN+rVV10's structures. The RPA takes the whole slab and PBEsol's orbitals, and rSE adds renormalised single excitations. A CCSD(T)-corrected value is RPA+rSE's on the slab, or failing that r²SCAN+rVV10's, plus CCSD(T)'s difference from it on a capped cluster."], "members": [{"member": "SiCl4", "note": "0.9 per nm²; Cl bonded to the surface's Hf at 2.54 Å; counted from a metastable form of the clean slab; in r²SCAN+rVV10 its class is unchecked against measurements; its own record has a doubt; in RPA+rSE its class is unchecked against measurements. ", "RPA+rSE": -1.92, "RPA": -1.63, "r²SCAN+rVV10": -1.94, "rev-vdW-DF2": -1.48, "RPBE-D3": -0.99, "HSE06-D3": -2.21, "ωB97M-V": -2.09}, {"member": "TiCl4", "note": "0.9 per nm²; Ti bonded to the surface's O at 1.75 Å; counted from a metastable form of the clean slab; the search also met a lower product of a reaction, at -4.24 eV in r²SCAN+rVV10; in r²SCAN+rVV10 its class is unchecked against measurements; in RPA+rSE its class is unchecked against measurements", "RPA+rSE": -2.97, "RPA": -2.79, "r²SCAN+rVV10": -3.0, "rev-vdW-DF2": -2.4, "RPBE-D3": -2.03, "HSE06-D3": -3.27, "ωB97M-V": -3.14}, {"member": "HfCl4", "note": "0.9 per nm²; Hf bonded to the surface's O at 1.98 Å, with 1 Hf–Cl bond much stretched, with 2 Hf–O bonds of the slab opened; counted from a metastable form of the clean slab; in r²SCAN+rVV10 its class is unchecked against measurements; its own record has a doubt; in RPA+rSE its class is unchecked against measurements", "RPA+rSE": -4.39, "RPA": -4.22, "r²SCAN+rVV10": -4.39, "rev-vdW-DF2": -3.63, "RPBE-D3": -3.02, "HSE06-D3": -4.66, "ωB97M-V": -4.61}], "agreement": {"margin": 0.05, "all methods": {"on_each_member's_sign": {"agree": 3, "disagree": 0}, "on_each_pair's_order": {"agree": 3, "disagree": 0}}, "RPA against RPA+rSE": {"on_each_member's_sign": {"agree": 3, "disagree": 0}, "on_each_pair's_order": {"agree": 3, "disagree": 0}, "mean_difference": 0.213, "mean_absolute_difference_as_percent_of_the_mean_size": 6.9, "mean_absolute_difference_in_changes_between_members_as_percent_of_their_mean_size": 4.9}, "r²SCAN+rVV10 against RPA+rSE": {"on_each_member's_sign": {"agree": 3, "disagree": 0}, "on_each_pair's_order": {"agree": 3, "disagree": 0}, "mean_difference": -0.0167, "mean_absolute_difference_as_percent_of_the_mean_size": 0.5, "mean_absolute_difference_in_changes_between_members_as_percent_of_their_mean_size": 1.2}, "rev-vdW-DF2 against RPA+rSE": {"on_each_member's_sign": {"agree": 3, "disagree": 0}, "on_each_pair's_order": {"agree": 3, "disagree": 0}, "mean_difference": 0.59, "mean_absolute_difference_as_percent_of_the_mean_size": 19.1, "mean_absolute_difference_in_changes_between_members_as_percent_of_their_mean_size": 13.0}, "RPBE-D3 against RPA+rSE": {"on_each_member's_sign": {"agree": 3, "disagree": 0}, "on_each_pair's_order": {"agree": 3, "disagree": 0}, "mean_difference": 1.08, "mean_absolute_difference_as_percent_of_the_mean_size": 34.9, "mean_absolute_difference_in_changes_between_members_as_percent_of_their_mean_size": 17.8}, "HSE06-D3 against RPA+rSE": {"on_each_member's_sign": {"agree": 3, "disagree": 0}, "on_each_pair's_order": {"agree": 3, "disagree": 0}, "mean_difference": -0.287, "mean_absolute_difference_as_percent_of_the_mean_size": 9.3, "mean_absolute_difference_in_changes_between_members_as_percent_of_their_mean_size": 1.2}, "ωB97M-V against RPA+rSE": {"on_each_member's_sign": {"agree": 3, "disagree": 0}, "on_each_pair's_order": {"agree": 3, "disagree": 0}, "mean_difference": -0.187, "mean_absolute_difference_as_percent_of_the_mean_size": 6.0, "mean_absolute_difference_in_changes_between_members_as_percent_of_their_mean_size": 2.0}}}]}